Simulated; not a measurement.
{"material": "Pnma Nb₂C(201) on Fdd2 Ba₃P₄(010)", "family": "metals on semiconductors and insulators", "design": {"substrate": "Ba3P4", "film": "Nb2C", "fit": 1}, "method": "One abrupt interface between two stoichiometric slabs in vacuum, at 0 K, with the film strained to the substrate. Indices are on the axes of each space group's standard setting. Each crystal was relaxed beforehand in r²SCAN+rVV10 in VASP. The learned potential PET-MAD ranked its faces and endings, and with D3 chose the arrangement, and but for magnetic metals and some other magnets set the film's thinning and inner displacements and each slab's far face, which DFT holds as they are. r²SCAN+rVV10 in our DFT code (PAW, 480 eV, dipole correction) relaxed up to 6 Å on each side of the interface, and the same atoms of each slab alone, for up to three pairs of endings. The values are those of the pair with the highest work of separation less the cost of its two cuts, which is the potential's less what the bare slabs gain in DFT. Band edges are those of the unstrained bulk crystals in HSE06, plus any spin–orbit shift from r²SCAN in VASP, lined up by the atoms' potentials in each slab's middle, and followed to the interface along any field there.", "check_against_measurements": {"summary": "The barriers were compared with published measurements on 249 pairs, whatever face was measured and with a pair's two barriers related by its measured gap, and were 0.45 eV off for electrons and 0.53 for holes (root mean square), with the largest misses on wide gaps. Their differences between two substrates under one metal beat predicting none, though for electrons only narrowly without the gaps of over 5 eV, but those between two metals on one substrate didn't: they were 0.44 eV off against 0.38, though 70% of those measured at 0.2 eV or more had the right sign. The works were compared with those of 62 pairs, mostly from liquid drops on ceramics or glass and then raised by 28% (the median by which the solid metals' calculated surface energies exceed their liquids' measured surface tensions), and were 0.76 J/m² too high on average, most of all on nitrides, SiC and diamond, and their differences were worse than predicting none (1.04 against 0.54 J/m²). The dipole is unchecked. Where two metals' barriers were calculated to differ by 0.65 eV or more, the measured difference was typically a third of that, so a ranking of metals is the calculation's, and may not hold in real contacts. The 25 electron barriers that were calculated at 0.6 eV or less, with 1.5 eV or more for holes, were 0.5 eV too low on average. About a fifth of the library was added after this comparison: most of its magnets, ordered alloys and semimetals, every crystal of over 24 atoms, and those with Pr, Nd or a noble gas. Eleven electron barriers with those metals, seven of them Cr's, were then 0.77 eV off, or 0.43 without Cr on BN, which was 2.2 eV too low. Three more were stopped unfinished.", "properties": {"electron barrier": {"bar": "missed, with an error in a change of substrate of 0.63 eV, against a bar of 0.40 and 1.31 for predicting no change", "least_change_taken_as_resolved": "0.65 eV"}, "hole barrier": {"bar": "missed, with an error in a change of substrate of 0.80 eV, against a bar of 0.40 and 1.71 for predicting no change", "least_change_taken_as_resolved": "0.8 eV"}}, "failed": {"a barrier's change between two metals on one substrate": "an error of 0.44 eV, against a bar of 0.40 and 0.38 for predicting no change", "work of separation": "an error in a change of 1.04 J/m², against a bar of 0.45 and 0.54 for predicting no change"}}, "known_limit": "Against measurements of liquid metals on crystals with a gap, this method's works of separation did worse than predicting no change. They are those of ideal, clean faces, and can be many times the measured ones, above all on diamond, SiC and nitrides. Our DFT code often warns that a k-mesh, which is shifted off Γ, lacks the crystal's symmetry. For 107 bulk crystals with that warning, the HSE06 gaps were within 0.1 eV of VASP's. Its effect on the slabs is untested.", "warnings": ["Nothing tests how far the two crystals would react in time, or whether this interface could be grown. Other faces, endings or oxygen contents can give very different values."], "caution": "Some of these results are doubtful; see the notes after them.", "substrate": {"formula": "Ba3P4", "space_group": "Fdd2", "lattice_lengths_A": [14.824, 18.217, 6.184], "face": "(010)", "cells_in_the_ending": 1, "outer_planes_before_relaxing": "BaP, BaP₂ at 1.5 Å, BaP at 2.9 Å", "on_the_relaxed_bare_face": "each element's outermost atom lies at a depth of 0.0 Å for Ba and 0.1 Å for P", "hse06_gap_eV": 1.07, "r2scan_rvv10_gap_without_spin_orbit_coupling_eV": 0.64, "spin_orbit_coupling_included": true, "bare_ionisation_energy_eV": 3.36, "bare_electron_affinity_eV": 2.29}, "film": {"formula": "Nb2C", "space_group": "Pnma", "lattice_lengths_A": [10.951, 3.088, 4.964], "face": "(201)", "cells_in_the_ending": 1, "outer_planes_before_relaxing": "Nb₂, C₂ at 0.4 Å, Nb₂ at 0.7 Å, Nb₂ at 1.9 Å", "on_the_relaxed_bare_face": "each element's outermost atom lies at a depth of 0.0 Å for Nb and 0.1 Å for C", "note": "The lattice lengths are the unstrained crystal's, and the bare levels the strained film's.", "bare_work_function_eV": 3.77}, "fit": "2 cells of Nb₂C(201) on 2 of Ba₃P₄(010), with [010] along [001], in 91.7 Å² and 166 atoms; the film is strained by +0.3% and +0.1% in the plane and −0.1% along its normal", "values": {"electron_barrier_eV": 0.13, "hole_barrier_eV": 0.94, "work_of_separation_J_per_m2": 2.38, "shortest_distance_across_A": 2.34, "interface_dipole_eV": 1.36}, "standard_errors": {"work_of_separation_J_per_m2": 0.23, "electron_barrier_eV": 0.21, "hole_barrier_eV": 0.21, "interface_dipole_eV": 0.21, "shortest_distance_across_A": 0.08}, "definitions": {"electron_barrier_eV": "The substrate's conduction edge less the Fermi level.", "hole_barrier_eV": "The Fermi level less the substrate's valence edge.", "work_of_separation_J_per_m2": "The energy to part the interface into two relaxed slabs, with the film still strained.", "shortest_distance_across_A": "The shortest distance between an atom of the substrate and one of the film.", "interface_dipole_eV": "How far joining raises the film's levels against the substrate's, from where a common vacuum level puts them.", "standard_errors": "Rough allowances for tied endings, a field in a slab, charge in r²SCAN's bands or a semimetal's gap on the k-mesh. They aren't statistical, and leave out the method's own error."}, "search": ["the learned potential PET-MAD, with D3's dispersion, relaxed 48 placings of 3 pairs of endings, and has a work of separation of 2.09 J/m² for this one", "Ba₃P₄ ends, before relaxing and in one cell of its face, in BaP, BaP₂ at 1.5 Å, BaP at 2.9 Å", "Nb₂C ends, before relaxing and in one cell of its face, in Nb₂, C₂ at 0.4 Å, Nb₂ at 0.7 Å, Nb₂ at 1.9 Å"], "other_endings": ["in the same DFT with Nb₂C ending in Nb, Nb at 1.2 Å, C₂ at 1.5 Å, Nb₂ at 1.9 Å (the cut goes through a plane of Nb₂C₂, and leaves it partly filled, with Nb), which ranks 0.27 J/m² behind: electron barrier −0.03 eV, hole barrier 1.10 eV, dipole +1.67 eV and work of separation 1.89 J/m², with a bare work function of 3.93 eV for Nb₂C and Nb–P nearest across (its joined cell's furthest atom, of Ba, moved 2.00 Å; less sure, for charge in r²SCAN's own bands, a negative barrier, a rearranged joined cell and the start of a reaction or of mixing)", "in the same DFT with Nb₂C ending in Nb₂, NbC₂ at 0.5 Å, Nb at 0.8 Å, Nb₂ at 1.8 Å, which ranks 0.51 J/m² behind: electron barrier 0.26 eV, hole barrier 0.81 eV, dipole +1.46 eV and work of separation 1.92 J/m², with a bare work function of 4.00 eV for Nb₂C and Nb–P nearest across (its joined cell's furthest atom, of P, moved 1.28 Å; less sure, for a rearranged joined cell and the start of a reaction or of mixing)", "another pair of endings ties with the first, in this ranking or in the potential's alone, so its values could have come first"], "bonding": "shortest distance across 2.34 Å (Nb–P, the film's atom first); contacts within 1.17 times their covalent radii and 0.7 Å of both atoms' shortest: Nb–P 17.5 per nm² at 2.34–3.09 Å, C–Ba 4.4 per nm² at 2.76–3.27 Å, Nb–Ba 3.3 per nm² at 3.21–3.63 Å", "structure": {"cell_A": [[6.184, 0.0, 0.0], [0.0, 14.824, 0.0], [0.0, 0.0, 50.4]], "symbols": "Ba P P Ba P P Ba Ba P P Ba P P Ba Ba P P Ba P P Ba Ba P P Ba P P Ba Ba P P Ba P P Ba Ba P P Ba P P Ba Ba P P Ba P P Ba Ba P P Ba P P Ba Ba P P Ba P P Ba Ba P P Ba P P Ba Nb Nb C C Nb Nb Nb Nb C C Nb Nb Nb Nb C C Nb Nb Nb Nb C C Nb Nb Nb Nb C C Nb Nb Nb Nb C C Nb Nb Nb Nb C C Nb Nb Nb Nb C C Nb Nb Nb Nb C C Nb Nb Nb Nb C C Nb Nb Nb Nb C C Nb Nb Nb Nb C C Nb Nb Nb Nb C C Nb Nb Nb Nb C C Nb Nb Nb Nb C C Nb Nb Nb Nb C C Nb Nb", "substrate_atoms": 70, "positions_from_the_learned_potential_A": [[1.75, 3.88, 7.37], [4.83, 5.07, 7.44], [6.15, 6.25, 8.77], [0.04, 14.69, 9.0], [3.07, 1.13, 8.71], [1.71, 2.29, 10.11], [4.76, 3.57, 10.31], [0.05, 7.35, 11.87], [3.23, 5.96, 11.97], [4.6, 4.86, 13.32], [1.55, 3.71, 13.38], [4.6, 2.55, 13.43], [3.22, 1.43, 14.77], [0.05, 0.08, 14.85], [4.69, 3.78, 16.45], [1.68, 5.14, 16.54], [3.05, 6.26, 17.87], [3.1, 0.0, 17.93], [6.15, 1.15, 17.99], [4.77, 2.27, 19.32], [1.6, 3.63, 19.41], [3.15, 7.33, 21.01], [0.13, 5.98, 21.09], [1.51, 4.86, 22.43], [4.64, 3.71, 22.49], [1.51, 2.55, 22.54], [0.13, 1.4, 23.86], [3.2, 0.14, 23.98], [1.5, 3.58, 25.54], [4.7, 4.98, 25.44], [6.15, 5.85, 26.9], [6.17, 0.21, 27.15], [3.05, 0.98, 27.18], [0.71, 3.28, 29.33], [3.98, 3.69, 28.14], [4.85, 11.29, 7.37], [1.73, 12.48, 7.44], [3.05, 13.66, 8.77], [3.13, 7.27, 9.0], [6.16, 8.54, 8.71], [4.8, 9.7, 10.11], [1.67, 10.98, 10.31], [3.15, 14.76, 11.87], [0.14, 13.37, 11.97], [1.51, 12.27, 13.32], [4.64, 11.12, 13.38], [1.51, 9.96, 13.43], [0.13, 8.85, 14.77], [3.15, 7.49, 14.85], [1.6, 11.2, 16.45], [4.77, 12.55, 16.54], [6.15, 13.67, 17.87], [0.0, 7.41, 17.93], [3.05, 8.57, 17.99], [1.68, 9.68, 19.32], [4.69, 11.04, 19.41], [0.05, 14.75, 21.01], [3.22, 13.39, 21.09], [4.6, 12.27, 22.43], [1.55, 11.12, 22.49], [4.6, 9.96, 22.54], [3.23, 8.91, 23.96], [0.02, 7.42, 23.95], [4.65, 11.35, 25.54], [1.59, 12.74, 25.53], [3.05, 13.61, 27.03], [2.93, 7.24, 26.51], [0.18, 7.79, 27.99], [4.58, 9.06, 28.32], [1.62, 10.64, 27.84], [4.87, 2.11, 43.03], [4.88, 9.26, 42.96], [3.32, 0.57, 42.96], [4.86, 4.25, 42.74], [4.87, 14.01, 42.48], [4.86, 6.39, 42.45], [3.32, 4.06, 41.33], [3.32, 11.51, 41.4], [3.32, 6.25, 41.02], [4.87, 10.02, 40.98], [3.32, 1.18, 40.71], [3.32, 8.48, 40.7], [4.87, 13.58, 39.62], [4.87, 6.08, 39.48], [3.32, 12.06, 39.28], [4.87, 0.96, 39.2], [4.87, 10.57, 38.91], [4.87, 3.15, 38.85], [3.32, 0.73, 37.72], [3.32, 8.12, 37.7], [3.32, 2.92, 37.35], [4.87, 6.63, 37.33], [3.32, 12.63, 37.08], [3.32, 5.14, 36.98], [4.87, 10.21, 35.93], [4.87, 2.72, 35.83], [3.32, 8.71, 35.58], [4.87, 12.42, 35.56], [4.87, 7.24, 35.21], [4.87, 14.62, 35.19], [3.32, 12.2, 34.07], [3.4, 4.79, 33.98], [3.31, 14.4, 33.72], [4.93, 3.3, 33.61], [3.28, 9.25, 33.44], [3.38, 1.79, 33.26], [4.96, 6.85, 32.2], [4.81, 14.15, 32.22], [3.43, 5.34, 31.86], [4.83, 9.09, 31.94], [5.0, 3.85, 31.45], [4.79, 11.28, 31.6], [3.29, 8.97, 30.49], [3.14, 1.24, 30.21], [3.26, 11.13, 30.12], [4.73, 14.68, 29.95], [3.56, 6.29, 29.92], [3.2, 13.19, 29.63], [1.78, 2.11, 43.03], [1.79, 9.26, 42.96], [0.23, 0.57, 42.96], [1.77, 4.25, 42.74], [1.77, 14.01, 42.48], [1.77, 6.39, 42.45], [0.23, 4.06, 41.33], [0.23, 11.51, 41.4], [0.23, 6.25, 41.02], [1.77, 10.02, 40.98], [0.23, 1.18, 40.71], [0.23, 8.48, 40.7], [1.78, 13.58, 39.62], [1.77, 6.08, 39.48], [0.23, 12.06, 39.28], [1.77, 0.96, 39.2], [1.78, 10.57, 38.91], [1.78, 3.15, 38.85], [0.23, 0.73, 37.72], [0.23, 8.12, 37.7], [0.23, 2.92, 37.35], [1.77, 6.63, 37.33], [0.23, 12.63, 37.08], [0.23, 5.14, 36.98], [1.78, 10.21, 35.93], [1.77, 2.72, 35.83], [0.23, 8.71, 35.58], [1.78, 12.42, 35.56], [1.77, 7.24, 35.21], [1.78, 14.62, 35.19], [0.23, 12.19, 34.07], [0.3, 4.77, 33.98], [0.22, 14.37, 33.71], [1.84, 3.28, 33.64], [0.2, 9.27, 33.43], [0.27, 1.77, 33.32], [1.84, 6.86, 32.17], [1.77, 14.15, 32.22], [0.33, 5.36, 31.82], [1.71, 9.07, 31.92], [1.9, 3.86, 31.51], [1.73, 11.24, 31.59], [0.1, 8.9, 30.41], [0.06, 1.24, 30.53], [0.16, 11.04, 30.17], [1.6, 14.67, 30.0], [0.53, 5.78, 29.58], [0.1, 13.16, 29.98]], "relaxed_positions_A": [[1.75, 3.88, 7.37], [4.83, 5.07, 7.44], [6.15, 6.25, 8.77], [0.04, 14.69, 9.0], [3.07, 1.13, 8.71], [1.71, 2.29, 10.11], [4.76, 3.57, 10.31], [0.05, 7.35, 11.87], [3.23, 5.96, 11.97], [4.6, 4.86, 13.32], [1.55, 3.71, 13.38], [4.6, 2.55, 13.43], [3.22, 1.43, 14.77], [0.05, 0.08, 14.85], [4.69, 3.78, 16.45], [1.68, 5.14, 16.54], [3.05, 6.26, 17.87], [3.1, 0.0, 17.93], [6.15, 1.15, 17.99], [4.77, 2.27, 19.32], [1.6, 3.63, 19.41], [3.15, 7.33, 21.01], [0.13, 5.98, 21.09], [1.51, 4.86, 22.43], [4.64, 3.71, 22.49], [1.51, 2.55, 22.54], [0.15, 1.4, 23.86], [3.21, 0.11, 24.0], [1.36, 3.66, 25.64], [4.67, 4.95, 25.39], [5.62, 6.12, 27.1], [6.28, 0.05, 27.04], [3.13, 0.72, 27.23], [1.07, 3.16, 29.14], [4.18, 3.43, 27.95], [4.85, 11.29, 7.37], [1.73, 12.48, 7.44], [3.05, 13.66, 8.77], [3.13, 7.27, 9.0], [6.16, 8.54, 8.71], [4.8, 9.7, 10.11], [1.67, 10.98, 10.31], [3.15, 14.76, 11.87], [0.14, 13.37, 11.97], [1.51, 12.27, 13.32], [4.64, 11.12, 13.38], [1.51, 9.96, 13.43], [0.13, 8.85, 14.77], [3.15, 7.49, 14.85], [1.6, 11.2, 16.45], [4.77, 12.55, 16.54], [6.15, 13.67, 17.87], [0.0, 7.41, 17.93], [3.05, 8.57, 17.99], [1.68, 9.68, 19.32], [4.69, 11.04, 19.41], [0.05, 14.75, 21.01], [3.22, 13.39, 21.09], [4.6, 12.27, 22.43], [1.55, 11.12, 22.49], [4.6, 9.96, 22.54], [3.19, 8.87, 23.87], [-0.05, 7.42, 23.93], [4.71, 11.15, 25.55], [1.63, 12.56, 25.41], [3.15, 13.39, 26.88], [2.82, 7.23, 26.44], [1.83, 7.49, 29.38], [4.78, 8.85, 28.32], [1.66, 10.62, 27.82], [4.9, 2.18, 42.99], [4.92, 9.33, 42.92], [3.35, 0.64, 42.92], [4.9, 4.32, 42.7], [4.9, 14.08, 42.43], [4.9, 6.46, 42.41], [3.35, 4.13, 41.29], [3.36, 11.58, 41.36], [3.35, 6.32, 40.98], [4.9, 10.09, 40.94], [3.36, 1.25, 40.66], [3.36, 8.55, 40.66], [4.9, 13.64, 39.58], [4.9, 6.15, 39.44], [3.36, 12.13, 39.24], [4.9, 1.03, 39.16], [4.9, 10.64, 38.87], [4.9, 3.22, 38.81], [3.36, 0.79, 37.68], [3.36, 8.18, 37.66], [3.36, 2.99, 37.31], [4.9, 6.7, 37.29], [3.36, 12.7, 37.04], [3.36, 5.21, 36.93], [4.9, 10.27, 35.89], [4.9, 2.79, 35.78], [3.36, 8.78, 35.54], [4.9, 12.49, 35.52], [4.9, 7.3, 35.17], [4.9, 14.69, 35.15], [3.35, 12.29, 34.03], [3.42, 4.88, 33.92], [3.34, 14.47, 33.66], [4.95, 3.38, 33.58], [3.33, 9.35, 33.38], [3.4, 1.85, 33.22], [5.0, 6.93, 32.13], [4.86, 14.23, 32.15], [3.47, 5.45, 31.7], [4.87, 9.23, 31.91], [4.99, 3.92, 31.45], [4.83, 11.41, 31.53], [3.36, 9.16, 30.4], [3.14, 1.36, 30.25], [3.29, 11.29, 30.06], [4.75, 14.8, 29.92], [4.04, 6.38, 29.64], [3.22, 13.34, 29.53], [1.81, 2.18, 42.99], [1.83, 9.33, 42.92], [0.26, 0.64, 42.92], [1.81, 4.32, 42.7], [1.81, 14.08, 42.43], [1.81, 6.46, 42.41], [0.26, 4.13, 41.29], [0.27, 11.58, 41.36], [0.26, 6.32, 40.98], [1.81, 10.09, 40.94], [0.27, 1.25, 40.66], [0.26, 8.55, 40.66], [1.81, 13.64, 39.58], [1.81, 6.15, 39.44], [0.27, 12.13, 39.24], [1.81, 1.03, 39.16], [1.81, 10.64, 38.87], [1.81, 3.22, 38.81], [0.26, 0.79, 37.68], [0.26, 8.18, 37.66], [0.26, 2.99, 37.31], [1.81, 6.7, 37.29], [0.27, 12.7, 37.04], [0.27, 5.21, 36.93], [1.81, 10.27, 35.89], [1.81, 2.79, 35.78], [0.27, 8.78, 35.54], [1.81, 12.49, 35.52], [1.81, 7.3, 35.17], [1.81, 14.69, 35.15], [0.26, 12.27, 34.03], [0.34, 4.86, 33.9], [0.25, 14.46, 33.65], [1.87, 3.36, 33.59], [0.24, 9.37, 33.38], [0.31, 1.85, 33.26], [1.89, 6.94, 31.98], [1.79, 14.23, 32.14], [0.38, 5.41, 31.77], [1.77, 9.23, 31.91], [1.95, 3.92, 31.45], [1.76, 11.38, 31.52], [0.13, 9.07, 30.37], [0.05, 1.36, 30.47], [0.2, 11.18, 30.1], [1.6, 14.77, 29.95], [0.45, 5.6, 29.57], [0.09, 13.28, 29.84]], "largest_force_eV_per_A": 0.084}, "notes_on_the_results": {"warnings": ["The Fermi level has reached r²SCAN's own conduction band, whose carriers hold it back, so the barriers are less sure. The edges are read just behind the relaxed atoms.", "The joined cell has rearranged, moving an atom of P in Ba₃P₄ by 3.1 Å, and another search could end elsewhere.", "The crystals have begun to react or mix, and the values include that. These atoms have lost at least half of their shortest bonds to their own crystal, and are bonded to the other: 5 P of Ba₃P₄ (from P to Nb)."]}, "run_times": ["structure search with the learned potential PET-MAD and D3 (166 atoms): 386 s on 16 vCPUs (AMD EPYC).", "r²SCAN+rVV10 potentials and edges of a bulk crystal in our DFT code (14 atoms): 18 s on 16 vCPUs (Intel Xeon).", "HSE06 band edges of a bulk crystal in our DFT code (14 atoms): 19 s on 16 vCPUs (AMD EPYC).", "r²SCAN+rVV10 relaxation of a slab in our DFT code, 7 runs (70 to 166 atoms): 101 to 2,233 s each on 16 vCPUs (AMD EPYC, Intel Xeon).", "r²SCAN+rVV10 single point of a slab in our DFT code, 7 runs (70 to 166 atoms): 71 to 463 s each on 16 vCPUs (AMD EPYC, Intel Xeon)."]}